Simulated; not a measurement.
{"formula": "Y2Ir5B2", "space_group": "R-3m", "property": "Bader charges", "method": {"name": "r²SCAN, with Bader's analysis of the density", "program": "our DFT code", "known_error": "In our tests on over 100 crystals, our DFT code's and VASP's mean charges of an element differed by 0.01 e in the median, and by about 0.3 e at most, in perchlorates, where our DFT code's match a calculation with all the electrons."}, "notes": ["Sites are numbered by element in the order of the structure's list, and are given only where an element's atoms differ by 0.05 e or more.", "A Bader charge is not an oxidation state: in a salt it's usually smaller, and in an alloy it also counts how the atoms share the space.", "Our own script averages the atoms' charges, and gives any maximum of the density on a bond between two like atoms of a non-metal or metalloid to those atoms.", "Electrons between the atoms, as in an electride, count as an atom's unless the density has a maximum there.", "The values leave out spin–orbit coupling."], "values": {"mean_charges_e": {"Y": 1.77, "Ir": -0.75, "B": 0.11}, "charges_of_unlike_sites_e": {"Y1": 1.74, "Y2": 1.8, "Ir1": -0.84, "Ir2": -0.63, "Ir3": -0.8, "B1": 0.16, "B2": 0.06}, "mean_basin_volumes_Å3": {"Y": 14.0, "Ir": 18.7, "B": 6.5}}, "structure": {"cell": {"a": 5.433, "c": 31.605}, "sites": [["Y", "6c", 0, 0, 0.3483], ["Y", "6c", 0, 0, 0.4503], ["Ir", "3a", 0, 0, 0], ["Ir", "9d", 0.5, 0, 0.5], ["Ir", "18h", 0.1643, 0.8357, 0.9296], ["B", "6c", 0, 0, 0.1175], ["B", "6c", 0, 0, 0.2163]], "relaxed_in": "r²SCAN", "starting_structure": "a guess, made by putting other elements into another crystal's structure, and relaxing or resizing it with learned potentials"}, "ground_state": {"method": "r²SCAN", "program": "our DFT code", "energy_above_hull_meV_per_atom": 0, "magnetic_order": "none"}, "run_times": {"this_property": ["Our DFT code, r²SCAN single point with Bader charges (18 atoms, 392 k-points): 26 s on 16 vCPUs (Intel Xeon)."]}}